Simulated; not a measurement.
{"property": "ideal tensile strength", "host": "Cu", "host_structure": "fcc", "load": "tension along [1 1 0]", "guest": "S on 1 of 16 Cu sites", "cell": "Cu15S", "series": ["The ideal strength of fcc Cu in tension along [1 1 0], with a guest on 1 of 16 Cu sites", "The ideal strength of fcc Cu in tension along [1 1 0], by its share of S on Cu sites"], "definition": "The crystal is stretched along [1 1 0], which is z, with its atoms and the other five stresses relaxed. The x axis is along [0 0 1]. The guests form an ordered, neutral superlattice, whether or not so much would dissolve. Its planes of guests can set the peak, so a random solution's strength may be quite different. The ideal strength is the first peak of the true stress against the engineering strain, along a path that keeps the cell's periodicity and the symmetry that the load leaves. It is an upper bound for a crystal with no defects, and real ones usually fail far below it.", "method": "r²SCAN, PBEsol and RPBE each relaxed the crystal and followed its own path, in VASP 6.6.1 (a patched build), in a cell of 16 atoms with 729 k-points and Methfessel–Paxton smearing of 0.5 eV. All values are from plane waves to 600 eV and the PAW datasets Cu_GW and S_h. Stresses were corrected for the basis's Pulay stress. An optimiser of ours relaxed whatever the load's symmetry leaves free, until what was left should change the stress by about 1% or 0.02 GPa, though a point, even the peak, can be some 6% high where the crystal is about to give way. The highest point was then nudged, within that symmetry, and relaxed again more tightly. A fall of under 2% or 0.12 GPa isn't counted as a peak. The peak is the highest calculated point, so its strain can be off by half a step, and its stress can be about 2% low. The runs had no spin. With no load, the cell was also relaxed from a shake, which found nothing over 0.015 eV lower. The pure host's path, on its own usual k-mesh, was tested near its highest stress, and further back if it was unstable there. The test took the phonons by finite displacements (Phonopy), at the 32 wavevectors of a supercell of 32 atoms with 288 k-points, and long waves in every direction from the elastic constants under that stress. It misses instabilities at other wavevectors, and any that has healed by that strain. Wavevectors are in the conventional cell's reciprocal vectors. There is no spin–orbit coupling, zero-point motion or temperature.", "known_errors": "Values of this sort haven't been checked against measurements. In a sample of cases, a finer k-mesh with less smearing moved most peaks by under 1%, but several metals' by up to 7%. Where a curve pauses, the mesh can also decide whether that pause counts as the first peak, and so change the value severalfold. Single points in a second code, our DFT code, on the same structures gave most peak stresses within 2%, and all over 1 GPa within 6%. A metal's first slope is less certain than its peak. In tests of a metal with a guest, the finer mesh moved changes from the pure host of under 20% by up to 2 percentage points, so a smaller change means little.", "peak_stress_GPa": {"r2SCAN": 4.3, "PBEsol": 4.48, "RPBE": 3.58}, "agreement": "The methods span 0.9 GPa, or 22% of their mean size.", "strain_at_the_peak_percent": {"r2SCAN": 7.5, "PBEsol": 7.5, "RPBE": 7.5}, "how_the_path_ends": {"r2SCAN, PBEsol and RPBE": "The stress passes through a smooth peak."}, "earlier_instability": "Whether a distortion that the path forbids sets in earlier wasn't tested. In r²SCAN, in the pure host, no tested phonon or long wave is clearly unstable at a strain of 6.2%, where the stress is 98% of its highest.", "pure_host_peak_stress_on_the_same_k_points_GPa": {"r2SCAN": 5.43, "PBEsol": 5.67, "RPBE": 4.43}, "change_from_the_pure_host_percent": {"r2SCAN": -20.8, "PBEsol": -21.0, "RPBE": -19.2}, "agreement_on_the_change": "The methods agree on the sign. They span 1.8 percentage points, or 9% of their mean size.", "unstrained_crystal": {"space_group": "Im-3m (229)", "conventional_cell_to_which_the_indices_refer_as_a_mean_over_the_supercell": {"r2SCAN": {"a_ang": 3.6}, "PBEsol": {"a_ang": 3.584}, "RPBE": {"a_ang": 3.696}}, "volume_that_the_guest_adds_good_to_about_1_r2SCAN_ang3": 4.1, "structure_r2SCAN": {"cell_ang": [[3.6, 0.0, 5.091], [3.6, -5.091, 0.0], [3.6, 5.091, 0.0]], "atoms_ang": ["Cu 1.823 1.289 1.289", "Cu 3.600 2.545 2.545", "Cu 5.377 3.802 3.802", "Cu 1.823 -1.289 1.289", "Cu 3.600 0.000 2.513", "Cu 5.422 1.289 3.802", "Cu 3.600 2.513 0.000", "Cu 3.600 -2.545 2.545", "Cu 5.422 -1.289 3.802", "Cu 3.600 0.000 0.000", "Cu 5.377 1.289 1.289", "Cu 5.377 -3.802 3.802", "Cu 3.600 -2.513 0.000", "Cu 5.377 -1.289 1.289", "Cu 7.199 0.000 2.578", "S 0.000 0.000 0.000"]}}, "path_r2SCAN": {"columns": ["strain_percent", "stress_GPa", "energy_meV_per_atom", "volume_change_percent", "strain_along_x_percent", "strain_along_y_percent", "the_Cu–S_bond_that_stretches_most_ang"], "rows": ["0.0 | 0.01 | 0.0 | 0.0 | 0.0 | 0.0 | 2.578", "1.0 | 1.15 | 0.4 | 0.3 | -0.9 | 0.2 | 2.612", "2.5 | 2.45 | 2.4 | 0.6 | -2.3 | 0.4 | 2.664", "5.0 | 3.79 | 8.1 | 1.1 | -4.6 | 0.9 | 2.748", "6.2 | 4.1 | 11.5 | 1.2 | -5.9 | 1.2 | 2.787", "7.5 | 4.3 | 15.2 | 1.3 | -7.2 | 1.6 | 2.824", "8.8 | 4.26 | 18.8 | 1.4 | -8.6 | 2.0 | 2.859", "10.0 | 4.07 | 22.3 | 1.4 | -10.0 | 2.4 | 2.894"]}, "path_PBEsol_strain_percent_and_stress_GPa": "0.0 0.0; 1.0 1.21; 2.5 2.59; 5.0 4.04; 6.2 4.32; 7.5 4.48; 8.8 4.45; 10.0 4.18", "path_RPBE_strain_percent_and_stress_GPa": "0.0 0.04; 1.0 0.89; 2.5 2.01; 5.0 3.13; 6.2 3.43; 7.5 3.58; 8.8 3.54; 10.0 3.37", "at_the_highest_stress_r2SCAN": {"space_group": "Fmmm (69)", "stresses_xx_yy_zz_yz_xz_xy_GPa_tension_positive": [0.03, 0.03, 4.3, 0.0, 0.0, 0.0], "bonds_in_the_cell_with_their_lengths_unstrained_and_here_ang": ["2 Cu–S: 2.58 to 2.82", "4 Cu–Cu: 2.51 to 2.70", "4 Cu–Cu: 2.55 to 2.74", "4 Cu–Cu: 2.58 to 2.77", "2 Cu–Cu: 2.51 to 2.65", "2 Cu–S: 2.58 to 2.64", "4 Cu–Cu: 2.51 to 2.56", "8 more sets", "8 Cu–Cu: 2.51 to 2.47", "8 Cu–S: 2.58 to 2.53", "8 Cu–Cu: 2.55 to 2.50"], "structure": {"cell_ang": [[3.34, 0.0, 5.473], [3.34, -5.172, 0.0], [3.34, 5.172, 0.0]], "atoms_ang": ["Cu 1.667 1.304 1.387", "Cu 3.340 2.586 2.736", "Cu 5.013 3.868 4.086", "Cu 1.667 -1.304 1.387", "Cu 3.340 0.000 2.649", "Cu 5.007 1.304 4.086", "Cu 3.340 2.529 0.000", "Cu 3.340 -2.586 2.736", "Cu 5.007 -1.304 4.086", "Cu 3.340 0.000 0.000", "Cu 5.013 1.304 1.387", "Cu 5.013 -3.868 4.086", "Cu 3.340 -2.529 0.000", "Cu 5.013 -1.304 1.387", "Cu 6.680 0.000 2.824", "S 0.000 0.000 0.000"]}}, "run_times": ["r²SCAN relaxation of the crystal, in VASP, 2 runs (1 atoms): 19 to 227 s each on 16 vCPUs (AMD EPYC).", "r²SCAN relaxations of the crystal with its guest, in VASP (16 atoms): 1,704 s on 32 vCPUs (Intel Xeon).", "r²SCAN relaxations along the path, in VASP, 4 runs (16 atoms): 982 to 1,802 s each on 32 vCPUs (AMD EPYC, Intel Xeon).", "r²SCAN relaxations along the path, in VASP, 3 runs (1 atoms): 494 to 1,448 s each on 16 vCPUs (AMD EPYC).", "r²SCAN phonons and stiffness of the unstrained crystal, in VASP (32 atoms): 7,975 s on 32 vCPUs (AMD EPYC).", "r²SCAN phonons and stiffness of the strained crystal, in VASP (32 atoms): 3,327 s on 32 vCPUs (AMD EPYC).", "PBEsol relaxation of the crystal, in VASP (16 atoms): 268 s on 32 vCPUs (AMD EPYC).", "PBEsol relaxations along the path, in VASP, 3 runs (16 atoms): 1,398 to 2,036 s each on 32 vCPUs (AMD EPYC).", "RPBE relaxation of the crystal, in VASP (16 atoms): 462 s on 32 vCPUs (Intel Xeon).", "RPBE relaxations along the path, in VASP, 3 runs (16 atoms): 1,303 to 1,649 s each on 32 vCPUs (AMD EPYC, Intel Xeon).", "PBEsol relaxation of the crystal, in VASP (1 atoms): 31 s on 16 vCPUs (AMD EPYC).", "PBEsol relaxations along the path, in VASP (1 atoms): 369 s on 16 vCPUs (AMD EPYC).", "RPBE relaxation of the crystal, in VASP (1 atoms): 19 s on 16 vCPUs (AMD EPYC).", "RPBE relaxations along the path, in VASP (1 atoms): 271 s on 16 vCPUs (AMD EPYC)."]}